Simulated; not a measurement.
{"capacitor": "A film of polar (Pca2₁) Hf₀.₅Zr₀.₅O₂ (001), 8 cation planes thick, at the polar bulk's lattice, between Ti-ended TiN(111) electrodes, polarised upwards, with one O vacancy in the outermost layer at the top face", "model": "It's a periodic stack at 0 K, which starts as one domain with abrupt, coherent interfaces, though the search may move their outermost anions. One slab of the electrode joins the film's top to the next image's bottom, which shorts the capacitor. The cell's area is 79.2 Å², each plane has 6 of the film's cations, and the electrodes are strained onto it. The alloy is one ordered arrangement, with the same composition in every layer, so its gap can differ from a random alloy's. Unless a change is named, the film starts stoichiometric, with each face ending in half of a plane of O, one for each outermost cation. Polarisation is counted from the cubic fluorite's, with every O kept between its two planes of cations.", "method": "Plane-wave PAW DFT in VASP 6.6.1 at 520 eV, with 2 irreducible k-points, Gaussian smearing of 0.15 eV and no spin. For each face the learned potential PET-MAD proposed structures, from a basin-hopping search of the registry and the outermost atoms' places, at one orientation of the electrode. Where it found several low ones, they were ranked by three DFT steps each, in a film of 6 cation planes whose middle was held as in the bulk. The whole stack's atoms and its third cell vector were then relaxed in r²SCAN+rVV10, with PET-MAD proposing the steps. Every other method is a single point on that structure. In that relaxed stack PET-MAD tried 18 anions to take. After three DFT steps its best starts had 0.45 eV, 0.11 eV, 0.43 eV (from the unrelaxed site), 0.00 eV and 0.24 eV over the one that was relaxed in r²SCAN+rVV10, as a neutral cell. The defect repeats every 79 Å² (1.3×10¹⁴ cm⁻²), with its nearest image 5.2 Å away. A defect can trade electrons with the electrodes, and a charged one is then a sheet of charge, which can cost more than a dilute one would. The O goes to O₂ at 0 K, with no zero-point energy or correction of the molecule's binding. Where atoms took each other's sites, the defect is given where it ended. The emptied site is carried with the cation planes beside it. The bands' shifts are those of the electrostatic potential at the cations. A barrier is the distance from the Fermi level to the film's band edge, extrapolated to its outermost cations along the straight line of the electrostatic potential at its middle's atoms, whose slope is the field. In a polar (001) fluorite that line is fitted with a tail from each face, which falls to 31% a plane, so its field is the one that the middle would have without the faces' distortions. r²SCAN+rVV10's edges are those of a crystal that repeats the film's middle, on a Γ-centred mesh and without spin–orbit coupling. A layer's offset is null where it lacks a fifth or more of the bulk's anions. The outermost layer has the O on both sides of the outermost cations.", "known_errors": "These energies have no measured values to be checked against. Faces of nearly the same energy can have very different barriers, and the search can miss a lower one. Between HfO₂, Hf₀.₅Zr₀.₅O₂ and ZrO₂ on one electrode, beyond the usual shift between those films, 30% of the barriers differed by over 0.25 eV (14% of their mean), and the worst by 2.5 eV, which can reverse the change on switching. So such a difference may come from the face that was found, and not from the film or electrode.", "numerical_checks": "The relaxation took 12 DFT points, and left a largest force of 0.024 eV/Å. A single point with spin ended with moments of up to 0.28 µB, on Ti, and an energy 0.096 eV a cell lower.", "the_film's_bulk": {"lattice": "stress-free", "atoms_in_its_cell": 12, "that_cell's_r²SCAN+rVV10_edges_A": [5.245, 5.035, 5.057], "angles_deg": [90.0, 90.0, 90.0], "gaps_eV": {"r²SCAN+rVV10": 4.59, "PBEsol": 4.03, "LDA": 3.97, "RPBE": 4.14, "TASK": 5.33, "HSE06": 5.75}, "the_polar_phase's_r²SCAN+rVV10_polarisation_across_the_film_uC_per_cm2": 54.7, "its_PBEsol_optical_permittivity": 5.22}, "the_electrodes": {"crystal": "rock-salt TiN", "face": "Ti-ended TiN(111)", "r²SCAN+rVV10_bulk_a_b_c_A": [4.222, 4.222, 4.222], "principal_strains_to_fit_the_film_percent": [1.4, 1.2], "atomic_planes": 7, "atoms_in_its_first_plane": {"Ti": 10}}, "energy_to_make_it_eV": {"r²SCAN+rVV10": 5.62, "PBEsol": 5.17, "LDA": 5.67, "RPBE": 4.61, "the_methods_agree_in_sign": "yes", "PBEsol_on_a_finer_k-mesh": 5.17, "r²SCAN+rVV10_with_spin": 5.63}, "without_the_defect": {"outcome": "It stays polar, with 90% of the bulk's polarisation across its middle, though at a face it became distorted.", "r²SCAN+rVV10_barriers_at_the_bottom_and_top_eV": {"for_electrons": [0.93, 0.39], "for_holes": [3.65, 4.19]}, "r²SCAN+rVV10_upward_field_MV_per_cm": -3.1}, "r²SCAN+rVV10_surroundings": {"the_emptied_site": {"height_above_the_bottom_cation_plane_A": 16.12, "its_nearest_atoms_before_A": "Hf 2.03; Hf 2.10; Zr 2.23; Zr 2.25; O 2.41; O 2.49; O 2.52; O 2.62", "and_after_A": "Hf 1.91; Hf 2.03; Zr 2.11; Zr 2.18; O 2.26; O 2.43; O 2.48; O 2.54"}, "electrons_that_the_electrode's_own_atoms_gain_at_the_bottom_and_top_by_Bader": [-0.02, -0.06], "cation_planes_from_the_bottom": {"height_A": [0.0, 2.49, 5.03, 7.55, 10.08, 12.62, 15.13, 17.38], "cations'_offset_above_their_layer's_anions_A": [null, 0.26, 0.27, 0.28, 0.28, 0.27, 0.18, null], "that_offset_in_the_bulk_A": [0.29, 0.29, 0.29, 0.29, 0.29, 0.29, 0.29, 0.29], "states_at_the_Fermi_level_per_eV_and_cation": [0.23, 0.013, 0.0017, 0.00029, 0.0012, 0.02, 0.12, 0.35], "cations'_mean_Bader_charge_e": [2.2, 2.67, 2.67, 2.67, 2.67, 2.63, 2.4, 1.86], "that_offset_without_the_defect_A": [null, 0.25, 0.26, 0.26, 0.26, 0.26, 0.18, null], "the_defect's_shift_of_the_bands_against_the_Fermi_level_eV": [0.01, 0.05, 0.08, 0.11, 0.14, 0.16, 0.3, 0.21]}}, "r²SCAN+rVV10_structure": {"formula": "O95Hf24Zr24Ti40N30", "cell_A": [[5.245, 0.0, 0.0], [0.005, 15.105, 0.0], [0.902, -7.634, 29.877]], "only_these_atoms_are_printed": "those within 4.5 Å of the defect", "the_emptied_site_x_y_z_A": [3.92, 3.64, 16.12], "atoms_x_y_z_A": "Hf 0.24 2.52 12.58; Zr 2.88 4.83 12.61; O 1.96 1.55 13.15; O 2.00 6.52 13.37; O 4.62 5.85 13.38; O 4.54 0.91 13.48; O 1.35 3.84 13.86; O 3.98 3.49 13.87; Zr 2.60 2.32 15.00; Hf 4.86 14.88 15.16; Zr 2.53 7.51 15.17; Hf 5.19 4.70 15.18; O 0.98 1.15 15.95; O 3.89 6.13 16.05; O 1.29 6.07 16.10; O 1.40 3.52 16.37; O 3.76 1.24 16.46; Zr 2.26 15.09 17.21; Hf 5.23 7.20 17.36; Hf 5.10 2.60 17.40; Zr 2.71 4.82 17.40; O 3.39 2.93 18.61; O 0.91 1.22 18.67; Ti 4.32 4.43 19.90; Ti 1.73 2.90 19.96"}, "run_times": ["r²SCAN+rVV10 relaxation of the film's bulk crystal in VASP (12 atoms): 974 s on 32 vCPUs (AMD EPYC).", "r²SCAN+rVV10, PBEsol, LDA, RPBE, TASK band edges of the film's bulk crystal in VASP (12 atoms): 110 s on 32 vCPUs (AMD EPYC).", "HSE06 band edges of the film's bulk crystal in VASP (12 atoms): 2,856 s on 32 vCPUs (AMD EPYC).", "r²SCAN+rVV10 Berry phases and PBEsol optical permittivity of the film's bulk crystal in VASP (12 atoms): 1,084 s on 32 vCPUs (AMD EPYC).", "r²SCAN+rVV10 relaxation of an electrode's bulk crystal in VASP (8 atoms): 752 s on 16 vCPUs (AMD EPYC).", "r²SCAN+rVV10 relaxation and single points of a molecule in VASP (2 atoms): 313 s on 16 vCPUs (AMD EPYC).", "search for an interface's structure with the learned potential PET-MAD, 2 runs (142 atoms): 795 to 835 s each on 32 vCPUs (AMD EPYC).", "first relaxation of a capacitor with the learned potential PET-MAD, 8 runs (178 to 214 atoms): 18 to 47 s each on 8 vCPUs (AMD EPYC, Intel Xeon).", "r²SCAN+rVV10 relaxation of a capacitor in VASP, with steps from PET-MAD, 15 runs (178 to 214 atoms): 3,230 to 11,877 s each on 32 vCPUs (AMD EPYC, Intel Xeon).", "search for a defect's site with the learned potential PET-MAD, 2 runs (214 atoms): 71 to 113 s each on 32 vCPUs (AMD EPYC).", "r²SCAN+rVV10 single point of a capacitor in VASP, with Bader charges by critic2, 2 runs (213 to 214 atoms): 2,357 to 2,504 s each on 32 vCPUs (AMD EPYC, Intel Xeon).", "PBEsol, LDA, RPBE single points of a capacitor in VASP, 2 runs (213 to 214 atoms): 2,857 to 4,545 s each on 32 vCPUs (Intel Xeon).", "PBEsol single point of a capacitor in VASP, 2 runs (213 to 214 atoms): 2,052 to 3,536 s each on 32 vCPUs (AMD EPYC, Intel Xeon).", "r²SCAN+rVV10 single point of a capacitor with spin in VASP, 2 runs (213 to 214 atoms): 3,264 to 5,934 s each on 32 vCPUs (AMD EPYC, Intel Xeon).", "TASK single point of a capacitor in VASP (214 atoms): 1,863 s on 32 vCPUs (AMD EPYC).", "r²SCAN+rVV10 band edges and Berry phase of a crystal that repeats the film's middle in VASP (12 atoms): 80 s on 32 vCPUs (AMD EPYC)."]}